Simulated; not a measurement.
{"material": "P-4m2 Si₃Ge(112) [diamond structure (110)] on R-3m Sr₂NBr(10-14)", "family": "junctions of semiconductors and insulators", "design": {"substrate": "Sr2NBr", "film": "Si3Ge", "fit": 1}, "method": "One abrupt interface between two stoichiometric slabs in vacuum, at 0 K, with the film strained to the substrate. Indices are on the axes of each space group's standard setting. Each crystal was relaxed beforehand in r²SCAN+rVV10 in VASP. The learned potential PET-MAD ranked its faces and endings, and with D3 chose the arrangement, and but for magnetic metals and some other magnets set the film's thinning and inner displacements and each slab's far face, which DFT holds as they are. r²SCAN+rVV10 in our DFT code (PAW, 480 eV, dipole correction) relaxed up to 6 Å on each side of the interface, and the same atoms of each slab alone, for up to three pairs of endings. The values are those of the pair with the highest work of separation less the cost of its two cuts, which is the potential's less what the bare slabs gain in DFT. Band edges are those of the unstrained bulk crystals in HSE06, plus any spin–orbit shift from r²SCAN in VASP, lined up by the atoms' potentials in each slab's middle, and followed to the interface along any field there.", "check_against_measurements": {"summary": "The valence offsets were compared with published measurements on 103 pairs, whatever face was measured, and the conduction offsets on 40, many of them derived from measured gaps. They were 0.91 and 0.93 eV off (root mean square). Half of the valence offsets were within 0.38 eV, but 19 missed by over 1 eV, and the worst by 3.9 eV. Sorted afterwards, those with a face that is said to be made neutral by a partly filled plane, or with a warning of a field, did no better than predicting no change, and those with a gap of over 6 eV were about 1.2 eV off. The work and the dipole are unchecked. About a fifth of the library was added after this comparison: most of its magnets, ordered alloys and semimetals, every crystal of over 24 atoms, and those with Pr, Nd or a noble gas.", "properties": {"valence offset": {"bar": "missed, with a mean error in a change of 0.92 eV, against a bar of 0.35 and 1.76 for predicting no change", "least_change_taken_as_resolved": "0.95 eV"}, "conduction offset": {"bar": "missed, with a mean error in a change of 0.70 eV, against a bar of 0.35 and 1.42 for predicting no change", "least_change_taken_as_resolved": "0.95 eV"}}}, "known_limit": "Our DFT code often warns that a k-mesh, which is shifted off Γ, lacks the crystal's symmetry. For 107 bulk crystals with that warning, the HSE06 gaps were within 0.1 eV of VASP's. Its effect on the slabs is untested.", "warnings": ["Si₃Ge is a small ordered cell, which stands for a crystal whose mixed atoms are usually disordered. Its gap and band edges may differ from a random one's by a few tenths of an eV.", "Nothing tests how far the two crystals would react in time, or whether this interface could be grown. Other faces, endings or oxygen contents can give very different values."], "caution": "Some of these results are doubtful; see the notes after them.", "substrate": {"formula": "Sr2NBr", "space_group": "R-3m", "lattice_lengths_A": [3.923, 3.923, 21.849], "face": "(10-14)", "cells_in_the_ending": 1, "outer_planes_before_relaxing": "SrNBr, Sr at 0.5 Å, SrNBr at 3.1 Å", "on_the_relaxed_bare_face": "each element's outermost atom lies at a depth of 0.0 Å for Br, 0.1 Å for Sr and 0.5 Å for N", "hse06_gap_eV": 2.88, "r2scan_rvv10_gap_without_spin_orbit_coupling_eV": 2.2, "spin_orbit_coupling_included": true, "bare_ionisation_energy_eV": 3.74, "bare_electron_affinity_eV": 0.86}, "film": {"formula": "Si3Ge", "space_group": "P-4m2", "lattice_lengths_A": [3.868, 3.868, 5.496], "face": "(112)", "cells_in_the_ending": 1, "outer_planes_before_relaxing": "Si₃Ge, Si₃Ge at 2.0 Å", "on_the_relaxed_bare_face": "each element's outermost atom lies at a depth of 0.0 Å for Ge and 0.2 Å for Si", "note": "The lattice lengths are the unstrained crystal's, and the bare levels the strained film's.", "hse06_gap_eV": 0.82, "r2scan_rvv10_gap_without_spin_orbit_coupling_eV": 0.47, "spin_orbit_coupling_included": true, "bare_ionisation_energy_eV": 5.4, "bare_electron_affinity_eV": 4.58}, "fit": "3 cells of Si₃Ge(112) on 4 of Sr₂NBr(10-14), with [11-1] along [1-210], in 134.6 Å² and 268 atoms; the film is strained by +4.5% and +1.2% in the plane and −1.6% along its normal", "values": {"valence_offset_eV": 0.65, "conduction_offset_eV": -1.41, "work_of_separation_J_per_m2": 1.62, "shortest_distance_across_A": 1.66, "interface_dipole_eV": 2.31, "alignment": "straddling (type I), with the lower conduction edge in Si₃Ge and the higher valence edge in Si₃Ge"}, "standard_errors": {}, "definitions": {"valence_offset_eV": "The film's valence edge less the substrate's.", "conduction_offset_eV": "The film's conduction edge less the substrate's.", "work_of_separation_J_per_m2": "The energy to part the interface into two relaxed slabs, with the film still strained.", "shortest_distance_across_A": "The shortest distance between an atom of the substrate and one of the film.", "interface_dipole_eV": "How far joining raises the film's levels against the substrate's, from where a common vacuum level puts them."}, "search": ["the learned potential PET-MAD, with D3's dispersion, relaxed 32 placings, and has a work of separation of 1.73 J/m² for this one", "Sr₂NBr ends, before relaxing and in one cell of its face, in SrNBr, Sr at 0.5 Å, SrNBr at 3.1 Å", "Si₃Ge ends, before relaxing and in one cell of its face, in Si₃Ge, Si₃Ge at 2.0 Å", "Si₃Ge's indices are on its ordered cell's axes, and its (112) is the (110) face of its parent diamond structure", "the far face of Si₃Ge, away from the interface, is capped with hydrogen, which the count of atoms includes"], "other_endings": [], "bonding": "shortest distance across 1.66 Å (Si–N, the film's atom first); contacts within 1.17 times their covalent radii and 0.7 Å of both atoms' shortest: Si–N 3.0 per nm² at 1.66–1.74 Å, Ge–Sr 5.2 per nm² at 3.02–3.48 Å, Si–Sr 7.4 per nm² at 3.03–3.55 Å", "structure": {"cell_A": [[7.846, 0.0, 0.0], [0.0, 17.154, 0.0], [0.0, 0.0, 56.0]], "symbols": "Sr N Br Sr Sr N Br Sr Sr N Br Sr Sr N Br Sr Sr N Br Sr Sr N Br Sr Sr N Br Sr Sr N Br Sr Sr N Br Sr Sr N Br Sr Sr N Br Sr Sr N Br Sr Sr N Br Sr Sr N Br Sr Sr N Br Sr Sr N Br Sr Sr N Br Sr Sr N Br Sr Sr N Br Sr Sr N Br Sr Sr N Br Sr Sr N Br Sr Sr N Br Sr Sr N Br Sr Sr N Br Sr Sr N Br Sr Sr N Br Sr Sr N Br Sr Si Ge Si Si Si Ge Si Si Si Ge Si Si Si Ge Si Si Si Ge Si Si Si Ge Si Si Si Ge Si Si Si Ge Si Si Si Ge Si Si Si Ge Si Si Si Ge Si Si Si Ge Si Si H H H H Si Ge Si Si Si Ge Si Si Si Ge Si Si Si Ge Si Si Si Ge Si Si Si Ge Si Si Si Ge Si Si Si Ge Si Si Si Ge Si Si Si Ge Si Si Si Ge Si Si Si Ge Si Si H H H H Si Ge Si Si Si Ge Si Si Si Ge Si Si Si Ge Si Si Si Ge Si Si Si Ge Si Si Si Ge Si Si Si Ge Si Si Si Ge Si Si Si Ge Si Si Si Ge Si Si Si Ge Si Si H H H H", "substrate_atoms": 112, "positions_from_the_learned_potential_A": [[1.96, 4.69, 6.79], [3.92, 6.23, 7.2], [3.92, 2.0, 6.76], [1.96, 8.01, 7.23], [3.92, 6.43, 9.67], [1.96, 8.18, 9.86], [1.96, 3.85, 9.85], [3.92, 1.31, 10.08], [1.96, 8.25, 12.48], [3.92, 1.4, 12.74], [3.92, 5.69, 12.74], [1.96, 3.13, 13.0], [3.92, 1.46, 15.37], [1.96, 3.19, 15.62], [1.96, 7.48, 15.62], [3.92, 4.92, 15.88], [1.96, 3.26, 18.25], [3.92, 4.99, 18.51], [3.92, 0.7, 18.51], [1.96, 6.72, 18.77], [3.92, 5.03, 21.07], [1.96, 6.69, 21.35], [1.96, 2.41, 21.23], [3.92, 8.42, 21.84], [1.96, 6.28, 24.05], [7.83, 0.1, 24.87], [3.93, 3.7, 23.91], [1.96, 1.86, 25.44], [1.96, 13.26, 6.79], [3.92, 14.8, 7.2], [3.92, 10.58, 6.76], [1.96, 16.59, 7.23], [3.92, 15.0, 9.67], [1.96, 16.76, 9.86], [1.96, 12.42, 9.85], [3.92, 9.89, 10.08], [1.96, 16.82, 12.48], [3.92, 9.98, 12.74], [3.92, 14.26, 12.74], [1.96, 11.71, 13.0], [3.92, 10.04, 15.37], [1.96, 11.77, 15.62], [1.96, 16.06, 15.62], [3.92, 13.5, 15.88], [1.96, 11.84, 18.25], [3.92, 13.56, 18.51], [3.92, 9.28, 18.51], [1.96, 15.29, 18.77], [3.93, 13.63, 21.18], [1.96, 15.52, 21.5], [1.96, 11.12, 21.41], [3.92, 0.05, 21.64], [1.95, 15.54, 24.1], [7.84, 7.76, 24.16], [3.93, 13.04, 24.29], [1.94, 12.29, 26.6], [5.89, 4.69, 6.79], [7.84, 6.23, 7.2], [7.84, 2.0, 6.76], [5.88, 8.01, 7.23], [7.84, 6.43, 9.67], [5.88, 8.18, 9.86], [5.88, 3.85, 9.85], [0.0, 1.31, 10.08], [5.88, 8.25, 12.48], [7.85, 1.4, 12.74], [7.85, 5.69, 12.74], [5.88, 3.13, 13.0], [7.85, 1.46, 15.37], [5.88, 3.19, 15.62], [5.88, 7.48, 15.62], [7.85, 4.92, 15.88], [5.88, 3.26, 18.25], [7.85, 4.99, 18.51], [7.85, 0.7, 18.51], [5.88, 6.72, 18.77], [0.0, 5.03, 21.07], [5.88, 6.69, 21.35], [5.88, 2.41, 21.22], [7.85, 8.42, 21.83], [5.88, 6.27, 24.04], [3.93, 0.08, 24.85], [7.83, 3.71, 23.91], [5.88, 1.89, 25.49], [5.89, 13.26, 6.79], [7.84, 14.8, 7.2], [7.84, 10.58, 6.76], [5.88, 16.59, 7.23], [7.84, 15.0, 9.67], [5.88, 16.76, 9.86], [5.88, 12.42, 9.85], [0.0, 9.89, 10.08], [5.88, 16.82, 12.48], [7.85, 9.98, 12.74], [7.85, 14.26, 12.74], [5.88, 11.71, 13.0], [7.85, 10.04, 15.37], [5.88, 11.77, 15.62], [5.88, 16.06, 15.62], [7.85, 13.5, 15.88], [5.88, 11.84, 18.25], [7.85, 13.56, 18.51], [7.85, 9.28, 18.51], [5.88, 15.29, 18.77], [7.85, 13.63, 21.18], [5.88, 15.52, 21.5], [5.88, 11.12, 21.4], [7.84, 0.06, 21.62], [5.89, 15.55, 24.11], [3.93, 7.76, 24.16], [7.83, 13.03, 24.28], [5.89, 12.29, 26.62], [5.82, 8.68, 47.96], [7.82, 7.36, 47.94], [3.86, 7.35, 47.92], [1.94, 8.73, 47.92], [3.85, 5.86, 46.1], [5.85, 10.19, 46.1], [1.91, 10.19, 46.07], [7.82, 5.88, 46.07], [1.88, 8.73, 44.2], [3.88, 7.33, 44.19], [7.79, 7.32, 44.18], [5.86, 8.74, 44.16], [7.76, 5.87, 42.3], [1.91, 10.2, 42.29], [5.82, 10.18, 42.28], [3.9, 5.89, 42.27], [5.81, 8.73, 40.39], [7.81, 7.34, 40.38], [3.87, 7.32, 40.37], [1.94, 8.75, 40.36], [3.86, 5.87, 38.48], [5.86, 10.2, 38.47], [1.92, 10.18, 38.46], [7.84, 5.89, 38.45], [1.9, 8.73, 36.58], [3.9, 7.34, 36.57], [7.81, 7.32, 36.55], [5.88, 8.75, 36.55], [7.8, 5.87, 34.67], [1.95, 10.2, 34.66], [5.86, 10.18, 34.65], [3.93, 5.89, 34.64], [5.85, 8.73, 32.76], [7.84, 7.34, 32.75], [3.91, 7.32, 32.74], [1.98, 8.75, 32.73], [3.88, 5.8, 30.93], [5.87, 10.21, 30.82], [1.95, 10.21, 30.83], [0.02, 5.81, 30.9], [1.93, 8.7, 28.98], [3.9, 7.33, 29.15], [0.01, 7.32, 29.14], [5.9, 8.65, 28.96], [7.85, 6.05, 27.2], [1.96, 9.26, 26.64], [5.88, 9.18, 26.67], [3.92, 6.02, 27.18], [5.82, 9.47, 49.22], [7.85, 6.53, 49.24], [3.84, 6.57, 49.2], [1.95, 9.52, 49.19], [5.82, 2.96, 47.96], [7.82, 1.64, 47.94], [3.86, 1.63, 47.92], [1.94, 3.01, 47.92], [3.85, 0.14, 46.1], [5.85, 4.47, 46.1], [1.91, 4.47, 46.07], [7.82, 0.16, 46.07], [1.88, 3.01, 44.2], [3.88, 1.62, 44.19], [7.79, 1.6, 44.18], [5.86, 3.02, 44.16], [7.76, 0.15, 42.3], [1.91, 4.48, 42.29], [5.82, 4.46, 42.28], [3.9, 0.18, 42.27], [5.81, 3.01, 40.39], [7.81, 1.62, 40.38], [3.87, 1.6, 40.37], [1.94, 3.04, 40.36], [3.86, 0.15, 38.48], [5.86, 4.48, 38.47], [1.92, 4.46, 38.46], [7.84, 0.18, 38.45], [1.9, 3.01, 36.58], [3.9, 1.62, 36.57], [7.81, 1.6, 36.55], [5.88, 3.04, 36.55], [7.8, 0.15, 34.67], [1.95, 4.48, 34.66], [5.86, 4.46, 34.65], [3.93, 0.18, 34.64], [5.85, 3.01, 32.76], [7.84, 1.62, 32.75], [3.91, 1.6, 32.74], [1.98, 3.04, 32.73], [3.89, 0.26, 30.74], [5.88, 4.41, 30.83], [1.95, 4.41, 30.84], [0.02, 0.25, 30.7], [1.93, 3.07, 28.85], [3.9, 1.59, 28.62], [0.01, 1.61, 28.65], [5.91, 3.04, 28.81], [7.83, 16.75, 26.52], [1.94, 4.63, 26.98], [5.89, 4.72, 27.11], [3.93, 16.71, 26.5], [5.82, 3.75, 49.22], [7.85, 0.81, 49.24], [3.84, 0.86, 49.2], [1.95, 3.8, 49.19], [5.82, 14.39, 47.96], [7.82, 13.08, 47.94], [3.86, 13.07, 47.92], [1.94, 14.45, 47.92], [3.85, 11.57, 46.1], [5.85, 15.91, 46.1], [1.91, 15.91, 46.07], [7.82, 11.59, 46.07], [1.88, 14.45, 44.2], [3.88, 13.05, 44.19], [7.79, 13.04, 44.18], [5.86, 14.46, 44.16], [7.76, 11.59, 42.3], [1.91, 15.91, 42.29], [5.82, 15.9, 42.28], [3.9, 11.61, 42.27], [5.81, 14.45, 40.39], [7.81, 13.05, 40.38], [3.87, 13.04, 40.37], [1.94, 14.47, 40.36], [3.86, 11.59, 38.48], [5.86, 15.91, 38.47], [1.92, 15.9, 38.46], [7.84, 11.61, 38.45], [1.9, 14.45, 36.58], [3.9, 13.05, 36.57], [7.81, 13.04, 36.55], [5.88, 14.47, 36.55], [7.8, 11.59, 34.67], [1.95, 15.91, 34.66], [5.86, 15.9, 34.65], [3.93, 11.61, 34.64], [5.85, 14.45, 32.76], [7.84, 13.05, 32.75], [3.91, 13.04, 32.74], [1.98, 14.47, 32.73], [3.89, 11.61, 30.85], [5.87, 16.0, 30.9], [1.96, 16.01, 30.91], [0.02, 11.61, 30.82], [1.95, 14.46, 29.19], [3.91, 13.02, 28.92], [0.01, 13.07, 28.97], [5.89, 14.44, 29.13], [7.84, 8.11, 25.78], [1.95, 15.53, 27.11], [5.89, 15.6, 27.14], [3.93, 8.09, 25.79], [5.82, 15.19, 49.22], [7.85, 12.24, 49.24], [3.84, 12.29, 49.2], [1.95, 15.24, 49.19]], "relaxed_positions_A": [[1.96, 4.69, 6.79], [3.92, 6.23, 7.2], [3.92, 2.0, 6.76], [1.96, 8.01, 7.23], [3.92, 6.43, 9.67], [1.96, 8.18, 9.86], [1.96, 3.85, 9.85], [3.92, 1.31, 10.08], [1.96, 8.25, 12.48], [3.92, 1.4, 12.74], [3.92, 5.69, 12.74], [1.96, 3.13, 13.0], [3.92, 1.46, 15.37], [1.96, 3.19, 15.62], [1.96, 7.48, 15.62], [3.92, 4.92, 15.88], [1.96, 3.26, 18.25], [3.92, 4.99, 18.51], [3.92, 0.7, 18.51], [1.96, 6.72, 18.77], [3.92, 5.02, 21.07], [1.96, 6.69, 21.35], [1.96, 2.44, 21.32], [3.92, 8.46, 21.77], [1.96, 6.35, 23.98], [7.83, 0.15, 24.9], [3.96, 3.79, 24.02], [1.96, 1.87, 25.42], [1.96, 13.26, 6.79], [3.92, 14.8, 7.2], [3.92, 10.58, 6.76], [1.96, 16.59, 7.23], [3.92, 15.0, 9.67], [1.96, 16.76, 9.86], [1.96, 12.42, 9.85], [3.92, 9.89, 10.08], [1.96, 16.82, 12.48], [3.92, 9.98, 12.74], [3.92, 14.26, 12.74], [1.96, 11.71, 13.0], [3.92, 10.04, 15.37], [1.96, 11.77, 15.62], [1.96, 16.06, 15.62], [3.92, 13.5, 15.88], [1.96, 11.84, 18.25], [3.92, 13.56, 18.51], [3.92, 9.28, 18.51], [1.96, 15.29, 18.77], [3.92, 13.63, 21.16], [1.96, 15.53, 21.49], [1.96, 11.14, 21.41], [3.93, 0.05, 21.58], [1.95, 15.59, 24.08], [7.84, 7.83, 24.11], [3.92, 13.08, 24.26], [1.95, 12.31, 26.53], [5.89, 4.69, 6.79], [7.84, 6.23, 7.2], [7.84, 2.0, 6.76], [5.88, 8.01, 7.23], [7.84, 6.43, 9.67], [5.88, 8.18, 9.86], [5.88, 3.85, 9.85], [0.0, 1.31, 10.08], [5.88, 8.25, 12.48], [7.85, 1.4, 12.74], [7.85, 5.69, 12.74], [5.88, 3.13, 13.0], [7.85, 1.46, 15.37], [5.88, 3.19, 15.62], [5.88, 7.48, 15.62], [7.85, 4.92, 15.88], [5.88, 3.26, 18.25], [7.85, 4.99, 18.51], [7.85, 0.7, 18.51], [5.88, 6.72, 18.77], [-0.0, 5.02, 21.07], [5.88, 6.69, 21.35], [5.88, 2.43, 21.28], [7.85, 8.46, 21.77], [5.88, 6.36, 23.98], [3.94, 0.12, 24.89], [7.8, 3.8, 24.03], [5.88, 1.87, 25.48], [5.89, 13.26, 6.79], [7.84, 14.8, 7.2], [7.84, 10.58, 6.76], [5.88, 16.59, 7.23], [7.84, 15.0, 9.67], [5.88, 16.76, 9.86], [5.88, 12.42, 9.85], [0.0, 9.89, 10.08], [5.88, 16.82, 12.48], [7.85, 9.98, 12.74], [7.85, 14.26, 12.74], [5.88, 11.71, 13.0], [7.85, 10.04, 15.37], [5.88, 11.77, 15.62], [5.88, 16.06, 15.62], [7.85, 13.5, 15.88], [5.88, 11.84, 18.25], [7.85, 13.56, 18.51], [7.85, 9.28, 18.51], [5.88, 15.29, 18.77], [7.85, 13.63, 21.16], [5.88, 15.52, 21.48], [5.88, 11.14, 21.42], [7.84, 0.05, 21.57], [5.89, 15.58, 24.09], [3.92, 7.83, 24.11], [7.84, 13.07, 24.25], [5.89, 12.28, 26.53], [5.83, 8.6, 47.94], [7.83, 7.28, 47.92], [3.87, 7.27, 47.91], [1.95, 8.65, 47.91], [3.86, 5.78, 46.08], [5.85, 10.11, 46.08], [1.92, 10.12, 46.06], [7.83, 5.8, 46.05], [1.89, 8.66, 44.19], [3.89, 7.26, 44.18], [7.8, 7.24, 44.16], [5.87, 8.67, 44.15], [7.77, 5.79, 42.28], [1.92, 10.12, 42.27], [5.83, 10.1, 42.26], [3.9, 5.82, 42.25], [5.82, 8.65, 40.37], [7.81, 7.26, 40.36], [3.88, 7.25, 40.35], [1.95, 8.68, 40.34], [3.86, 5.79, 38.46], [5.86, 10.12, 38.46], [1.93, 10.1, 38.44], [7.84, 5.82, 38.44], [1.91, 8.65, 36.56], [3.91, 7.26, 36.55], [7.82, 7.25, 36.54], [5.89, 8.68, 36.53], [7.81, 5.79, 34.65], [1.96, 10.12, 34.64], [5.87, 10.1, 34.63], [3.94, 5.82, 34.62], [5.85, 8.65, 32.74], [7.85, 7.26, 32.74], [3.91, 7.25, 32.72], [1.99, 8.68, 32.72], [3.89, 5.71, 30.9], [5.88, 10.15, 30.83], [1.96, 10.15, 30.83], [0.03, 5.72, 30.87], [1.93, 8.65, 28.99], [3.91, 7.3, 29.18], [0.01, 7.29, 29.17], [5.91, 8.61, 28.98], [7.86, 6.1, 27.16], [1.96, 9.23, 26.66], [5.88, 9.16, 26.68], [3.9, 6.06, 27.14], [5.82, 9.4, 49.2], [7.85, 6.45, 49.22], [3.84, 6.5, 49.19], [1.96, 9.44, 49.18], [5.83, 2.88, 47.94], [7.83, 1.57, 47.92], [3.87, 1.56, 47.91], [1.95, 2.94, 47.91], [3.86, 0.06, 46.08], [5.85, 4.39, 46.08], [1.92, 4.4, 46.06], [7.83, 0.08, 46.05], [1.89, 2.94, 44.19], [3.89, 1.54, 44.18], [7.8, 1.53, 44.16], [5.87, 2.95, 44.15], [7.77, 0.08, 42.28], [1.92, 4.4, 42.27], [5.83, 4.39, 42.26], [3.9, 0.1, 42.25], [5.82, 2.93, 40.37], [7.81, 1.54, 40.36], [3.88, 1.53, 40.35], [1.95, 2.96, 40.34], [3.86, 0.08, 38.46], [5.86, 4.4, 38.46], [1.93, 4.39, 38.44], [7.84, 0.1, 38.44], [1.91, 2.93, 36.56], [3.91, 1.54, 36.55], [7.82, 1.53, 36.54], [5.89, 2.96, 36.53], [7.81, 0.08, 34.65], [1.96, 4.4, 34.64], [5.87, 4.39, 34.63], [3.94, 0.1, 34.62], [5.85, 2.93, 32.74], [7.85, 1.54, 32.74], [3.91, 1.53, 32.72], [1.99, 2.96, 32.72], [3.9, 0.17, 30.71], [5.88, 4.34, 30.8], [1.96, 4.32, 30.8], [0.02, 0.17, 30.68], [1.93, 2.99, 28.79], [3.9, 1.49, 28.57], [0.01, 1.5, 28.59], [5.91, 2.95, 28.74], [7.83, 16.77, 26.55], [1.94, 4.67, 27.03], [5.89, 4.86, 27.3], [3.94, 16.73, 26.53], [5.82, 3.68, 49.2], [7.85, 0.73, 49.22], [3.84, 0.78, 49.19], [1.96, 3.73, 49.18], [5.83, 14.32, 47.94], [7.83, 13.0, 47.92], [3.87, 12.99, 47.91], [1.95, 14.37, 47.91], [3.86, 11.5, 46.08], [5.85, 15.83, 46.08], [1.92, 15.83, 46.06], [7.83, 11.52, 46.05], [1.89, 14.37, 44.19], [3.89, 12.98, 44.18], [7.8, 12.96, 44.16], [5.87, 14.39, 44.15], [7.77, 11.51, 42.28], [1.92, 15.84, 42.27], [5.83, 15.82, 42.26], [3.9, 11.54, 42.25], [5.82, 14.37, 40.37], [7.81, 12.98, 40.36], [3.88, 12.96, 40.35], [1.95, 14.4, 40.34], [3.86, 11.51, 38.46], [5.86, 15.84, 38.46], [1.93, 15.82, 38.44], [7.84, 11.54, 38.44], [1.91, 14.37, 36.56], [3.91, 12.98, 36.55], [7.82, 12.96, 36.54], [5.89, 14.4, 36.53], [7.81, 11.51, 34.65], [1.96, 15.84, 34.64], [5.87, 15.82, 34.63], [3.94, 11.54, 34.62], [5.85, 14.37, 32.74], [7.85, 12.98, 32.74], [3.91, 12.96, 32.72], [1.99, 14.4, 32.72], [3.9, 11.55, 30.83], [5.88, 15.92, 30.88], [1.96, 15.92, 30.87], [0.02, 11.55, 30.81], [1.94, 14.37, 29.13], [3.91, 12.95, 28.9], [0.0, 12.98, 28.94], [5.9, 14.36, 29.1], [7.83, 8.2, 25.73], [1.95, 15.52, 27.09], [5.89, 15.55, 27.12], [3.94, 8.17, 25.74], [5.82, 15.11, 49.2], [7.85, 12.17, 49.22], [3.84, 12.22, 49.19], [1.96, 15.16, 49.18]], "largest_force_eV_per_A": 0.053}, "notes_on_the_results": {"warnings": ["The joined cell has next to no gap in r²SCAN, so the offsets depend on how the states there are filled.", "The joined cell has rearranged, moving an atom of Sr in Sr₂NBr by 2.8 Å and an atom of Si in Si₃Ge by 3.6 Å, and another search could end elsewhere.", "The crystals have begun to react or mix, and the values include that. These atoms have lost at least half of their shortest bonds to their own crystal, and are bonded to the other: 1 Sr of Sr₂NBr (from N to Ge) and 1 Sr of Sr₂NBr (from N to Si)."]}, "run_times": ["structure search with the learned potential PET-MAD and D3 (268 atoms): 728 s on 16 vCPUs (AMD EPYC).", "r²SCAN+rVV10 potentials and edges of a bulk crystal in our DFT code, 2 runs (4 atoms): 4 to 6 s each on 16 vCPUs (AMD EPYC, Intel Xeon).", "HSE06 band edges of a bulk crystal in our DFT code, 2 runs (4 atoms): 7 s each on 16 vCPUs (AMD EPYC).", "r²SCAN+rVV10 relaxation of a slab in our DFT code, 3 runs (112 to 268 atoms): 65 to 999 s each on 16 vCPUs (AMD EPYC).", "r²SCAN+rVV10 single point of a slab in our DFT code (268 atoms): 264 s on 60 vCPUs (AMD EPYC).", "r²SCAN+rVV10 single point of a slab in our DFT code, 2 runs (112 to 156 atoms): 65 to 101 s each on 16 vCPUs (AMD EPYC)."]}